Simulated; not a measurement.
{"property": "binding of a point defect to a dislocation", "host": "W", "host_structure": "bcc", "dislocation": "⟨100⟩ edge dislocation", "burgers_vector": "⟨100⟩, 3.15 Å long", "line": "⟨011⟩", "glide_plane": "{011}", "defect": "Co in place of W", "series": ["Substitutes for W, and its vacancy, at the ⟨100⟩ edge dislocation in W, by defect", "Co in place of W at the dislocations of W, by dislocation", "Substitutional Co at the ⟨100⟩ edge dislocation in bcc elements, by host"], "definition": "The defect's energy in the perfect crystal less that at its best place found at the core, each over the same cell without it, so that a positive value means attraction. The defect is defined by the atoms added and removed, and may take any shape.", "cell": "A periodic cell of 588 atoms, 8.9 Å long along the line, has two straight dislocations of opposite sign. Each lies 20 Å from the nearest other, and the cell was strained to cancel its mean normal stresses across the line, which leaves shear stresses of up to 0.7 GPa. One dislocation takes the defect.", "method": "Plane-wave PAW DFT in our DFT code, at 0 K, with no vibrations or spin–orbit coupling. Every run has a cutoff of 330 eV (the middle of its fade, and below the program's default for many elements), with our DFT code's larger frozen core for W, and Gaussian smearing of 0.25 eV. PBEsol relaxed the structures, at its own lattice. The values in r²SCAN and RPBE are single points on those, scaled to each one's own volume. Each supercell's energy follows our DFT code's search for lower electronic states, magnetic ones included. The reference is a perfect supercell of 252 atoms with the same length along the line. Forces are under 0.02 eV/Å, with the atoms over 11 Å across the line from the defect held, on a 1×1×2 k-mesh that is shifted by a quarter step. Half-shifted meshes of 2×2×7 and 3×3×7 in the two cells, run from the same moments with no new search, change PBEsol's binding by -0.04 eV, which is added to each method's value. They also decide between places within 0.08 eV.", "search": "At the core the learned potential PET-OMat made 47 relaxations, from unlike sites and from random leaps. DFT relaxed 3 structures: the lowest of those and some sites picked for their strain or bonding. The perfect crystal was searched likewise, with 1 in DFT.", "known_errors": "This kind of calculation narrowly missed its check against measurements. r²SCAN gave 9 of 13 bindings within a factor of 1.5 (median error 18%), while H in Al, N in Fe, O in Ta and Ag in Al were 36 to 70% too weak. Differences between like cases had 13 of 16 signs right, but a median error of 53%, where 50% was allowed. That covers only the hosts Al, Fe, Ni, Cu, Ag, Ta and W. In a test with embedded-atom potentials, this cell bound a vacancy 3% more strongly in W and 0% more strongly in Fe than a cell over twice as wide. In 5 DFT repeats, a line at least half as long again changed the binding by 0.015 eV (3%) on average. In 11 random cases, a search twice as wide and from another seed changed none by over 0.03 eV (3%). On nine bindings in Al, Cu, Mo and W, eight of them in smaller cells, r²SCAN in VASP differed by 0.012 eV (2%) on average, and by at most 0.035 eV (9%). On 27 in Al, Nb and Ta it differed by 0.029 eV (4%) on average, and most for Fe, whose moments differed too: by 0.12 eV (14%) in Ta, and by 0.23 eV in Nb, where our DFT code found no binding. In 58 tests of r²SCAN, PBEsol and RPBE on small cells, these settings gave forces within 0.5% of those at 600 eV with the default cores.", "binding_energy_eV": {"PBEsol": 2.53, "r²SCAN": 2.11, "RPBE": 2.2}, "agreement": "All find attraction. They span 0.42 eV, or 18% of their mean size.", "by_place": {"about": "PBEsol's binding at each unlike place that it relaxed, on the relaxations' mesh, plus the finer meshes' change of the best place's binding. So the other rows can be 0.1 eV off.", "columns": ["x from the core's middle (Å)", "y", "the clean site's volume (% over the crystal's)", "nearest atoms", "binding (eV)"], "rows": [[0.9, -1.6, -5.7, "11 W at 2.45–2.97 Å", 2.53], [2.0, 0.9, 24.5, "6 W at 2.38–2.86 Å", 0.55], [16.0, -0.6, -0.1, "14 W at 2.70–3.14 Å", 0.0, "between the dislocations"]]}, "structures_in_PBEsol": {"about": "Of the main states. Atoms are given in Å from the guest, with z along the line, and at the core y normal to {011}. The crystal's nearest neighbours are 2.73 Å apart. A Löwdin charge depends on its basis, and suits only a comparison of the two places.", "clean_core": {"atoms_unlike_the_crystal's_by_common_neighbour_analysis_in_4.46_ang_of_line": {"other": 10}}, "at_the_core": {"ang_from_the_core's_middle": 1.8, "side": "the extra half-plane's (compressed)", "clean_site's_Voronoi_volume_percent_over_the_crystal's": -5.7, "nearest_atoms": "11 W at 2.45–2.97 Å", "ang_off_its_site": 0.18, "host_atoms_that_moved_over_0.3_bonds": 0, "Lowdin_charge_e": 0.38, "moment_added_to_the_cell_muB": 0.0, "atoms": ["Co 0.00 0.00 0.00", "W 1.46 -1.96 0.00", "W -1.54 -1.92 0.00", "W 0.42 2.45 0.00", "W 1.28 0.32 -2.22", "W 1.28 0.32 2.22", "W -1.38 0.39 -2.18", "W -1.38 0.39 2.19", "W 2.68 0.44 0.00", "W -2.73 0.55 0.00", "W -0.04 -1.99 -2.20", "W -0.04 -1.99 2.21"]}, "in_the_perfect_crystal": {"nearest_atoms": "14 W at 2.71–3.12 Å", "ang_off_its_site": 0.0, "host_atoms_that_moved_over_0.3_bonds": 0, "Lowdin_charge_e": 0.5, "moment_added_to_the_cell_muB": 1.9, "guest's_Hirshfeld_moment_muB": 1.41, "atoms": ["Co 0.00 0.00 0.00", "W 1.57 -2.22 0.00", "W -1.57 2.22 0.00", "W -1.57 -2.22 0.00", "W 1.57 2.22 0.00", "W -1.57 0.00 -2.22", "W 1.57 0.00 2.22", "W 1.57 0.00 -2.23", "W -1.57 0.00 2.23", "W 3.12 0.00 0.00", "W -3.12 0.00 0.00", "W 0.00 2.21 -2.21", "W 0.00 -2.21 2.21", "W 0.00 -2.21 -2.21", "W 0.00 2.21 2.21"]}}, "run_times": ["PBEsol relaxation of the host alone in the dipole's cell, with a search for lower electronic states, in our DFT code (588 atoms): 131 s on one H200.", "a search of a defect's sites and shapes, with the learned potential PET-OMat, 2 runs (252 to 588 atoms): 46 to 141 s each on 16 vCPUs (AMD EPYC, Intel Xeon).", "PBEsol relaxation of the defect in the dipole's cell, with a search for lower electronic states, in our DFT code, 3 runs (588 atoms): 109 to 156 s each on one H100.", "PBEsol single point of the host alone in the dipole's cell, on a finer mesh, in our DFT code (588 atoms): 66 s on one H200.", "PBEsol single point of the defect in the dipole's cell, on a finer mesh, in our DFT code (588 atoms): 67 s on one H100.", "r²SCAN single point of the defect in the dipole's cell, with a search for lower electronic states, in our DFT code (588 atoms): 100 s on one H100.", "r²SCAN single point of the host alone in the dipole's cell, with a search for lower electronic states, in our DFT code (588 atoms): 182 s on one H200.", "RPBE single point of the defect in the dipole's cell, with a search for lower electronic states, in our DFT code (588 atoms): 119 s on one H100.", "RPBE single point of the host alone in the dipole's cell, with a search for lower electronic states, in our DFT code (588 atoms): 100 s on one H200.", "PBEsol relaxation of the host alone in the perfect supercell, with a search for lower electronic states, in our DFT code (252 atoms): 553 s on 16 vCPUs (AMD EPYC).", "PBEsol relaxation of the defect in the perfect supercell, with a search for lower electronic states, in our DFT code (252 atoms): 25 s on one H100.", "PBEsol single point of the host alone in the perfect supercell, on a finer mesh, in our DFT code (252 atoms): 38 s on one H200.", "PBEsol single point of the defect in the perfect supercell, on a finer mesh, in our DFT code (252 atoms): 50 s on one H100.", "r²SCAN single point of the defect in the perfect supercell, with a search for lower electronic states, in our DFT code (252 atoms): 23 s on one H100.", "r²SCAN single point of the host alone in the perfect supercell, with a search for lower electronic states, in our DFT code (252 atoms): 1,137 s on 16 vCPUs (AMD EPYC).", "RPBE single point of the defect in the perfect supercell, with a search for lower electronic states, in our DFT code (252 atoms): 22 s on one H100.", "RPBE single point of the host alone in the perfect supercell, with a search for lower electronic states, in our DFT code (252 atoms): 642 s on 16 vCPUs (AMD EPYC)."]}